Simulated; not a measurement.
{"formula": "Lu3BiO3", "space_group": "C2/m", "property": "dielectric response", "method": {"name": "r²SCAN perturbation theory, at 0 K", "program": "dft", "known_error": "In our tests against measurements, in r²SCAN, electronic permittivities of main-group and closed-shell compounds were typically 4% too high (65 crystals), and static ones from 20 to 40 were 16% off (20, mostly measured at room temperature)."}, "notes": ["The indices and the reflectance, at normal incidence, hold well below the gap and above the vibrations, and the polarisability is by Clausius and Mossotti's relation. A single permittivity is a mean over directions, and the single index and the reflectance follow from the mean electronic permittivity. The principal indices are listed lowest first, and the birefringence is their spread.", "Tensors have x along a and y in the plane of a and b, and a Born tensor is that of the atom at its site's listed position, with a row for each direction of the field. An element's sites are numbered in the structure's order.", "The listed frequencies are harmonic, at Γ and transverse, with each degenerate set given once. Stability away from Γ wasn't calculated."], "caution": "Some of these results are doubtful; see the notes after them.", "structure": {"cell": {"a": 12.823, "b": 3.799, "c": 11.508, "beta": 118.26}, "sites": [["Lu", "4i", 0.1221, 0, 0.4412], ["Lu", "4i", 0.129, 0, 0.9038], ["Lu", "4i", 0.3454, 0, 0.7956], ["Bi", "4i", 0.3824, 0, 0.3198], ["O", "4i", 0.0618, 0, 0.1873], ["O", "4i", 0.3109, 0, 0.5927], ["O", "4i", 0.3372, 0, 0.9855]], "relaxed_in": "r²SCAN", "starting_structure": "a guess, made by putting other elements into another crystal's structure, and relaxing or resizing it with learned potentials"}, "values": {"static_permittivity": 27.6, "electronic_permittivity": 9.55, "ionic_permittivity": 18.1, "refractive_index": 3.09, "principal_refractive_indices": [2.599, 2.794, 3.754], "birefringence": 1.155, "reflectance_below_the_gap": 0.261, "electronic_polarisability_Å3_per_formula_unit": 21.8, "static_permittivity_tensor": [[21.0, 0, -2.6], [0, 31.7, 0], [-2.6, 0, 30.2]], "electronic_permittivity_tensor": [[6.81, 0, 0.24], [0, 14.1, 0], [0.24, 0, 7.75]], "born_charges_e": [{"site": "Lu1", "mean": 4.0, "tensor": [[4.42, 0, 0.03], [0, 4.57, 0], [0.06, 0, 3.01]]}, {"site": "Lu2", "mean": 4.25, "tensor": [[3.0, 0, 0.34], [0, 4.75, 0], [0.37, 0, 4.99]]}, {"site": "Lu3", "mean": 4.24, "tensor": [[4.49, 0, -0.41], [0, 4.77, 0], [-0.15, 0, 3.46]]}, {"site": "Bi", "mean": -2.73, "tensor": [[-1.91, 0, -0.11], [0, -4.03, 0], [-0.07, 0, -2.26]]}, {"site": "O1", "mean": -3.14, "tensor": [[-4.01, 0, -0.2], [0, -3.35, 0], [-0.46, 0, -2.06]]}, {"site": "O2", "mean": -3.11, "tensor": [[-3.96, 0, 0.34], [0, -3.15, 0], [0.34, 0, -2.24]]}, {"site": "O3", "mean": -3.49, "tensor": [[-2.03, 0, 0], [0, -3.56, 0], [-0.09, 0, -4.89]]}], "infrared_active_frequencies_cm-1": [72, 73, 82, 84, 93, 101, 114, 121, 148, 217, 257, 363, 392, 406, 411, 430, 488, 532], "permittivity_that_each_adds": [0.95, 0.02, 3.41, 3.6, 1.18, 0.04, 0.48, 0.64, 0.71, 0.74, 1.38, 2.23, 0.15, 1.14, 1.1, 0.0, 0.18, 0.15], "other_optical_frequencies_cm-1": [52, 59, 63, 83, 89, 101, 106, 109, 113, 127, 154, 161, 251, 335, 385, 403, 408, 431, 488, 493, 552], "highest_polar_longitudinal_frequency_cm-1": 583}, "ground_state": {"method": "r²SCAN", "program": "dft", "energy_above_hull_meV_per_atom": 45, "magnetic_order": "none"}, "notes_on_the_results": {"notes": ["The k-mesh may be coarse for the vibrations. It wasn't refined further, since a small error in their forces would change the static permittivity by under 4%.", "The least direct gap is only 0.71 eV in r²SCAN, whose gaps are usually too narrow, and spin–orbit coupling is left out, so the electronic permittivity and the figures that follow from it may be far off.", "Of the 18.1 that the ions add to the mean permittivity, 3.60 comes from the vibration at 84 cm⁻¹ (kinetic energy 59% Lu, 29% Bi and 13% O), 3.41 from that at 82 cm⁻¹ (71% Bi and 29% Lu) and 2.23 from that at 363 cm⁻¹ (93% O). The lowest vibration that adds 0.1 or more is at 72 cm⁻¹ (91% Lu), and adds 0.95. The polar vibrations' mean frequency, weighted by what each adds and taken over inverse squares, is 109 cm⁻¹.", "The lowest optical vibration's kinetic energy is 67% Lu and 31% Bi, and the highest one's 99% O.", "The structure's symmetry forbids piezoelectricity.", "The remaining notes are on the crystal's structure and ground state.", "In r²SCAN, a gap as narrow as this crystal's is often half the real one, or less."]}, "run_times": {"this_property": ["r²SCAN DFPT Γ-point phonons, permittivity and Born charges with their ground state (14 atoms, 160 k-points, 640-point k-mesh for the density and further k-points of its own for the field's response): 11 min on 16 vCPUs (Intel Xeon)."]}}